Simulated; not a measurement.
{"formula": "Y4MgRh3O12", "space_group": "P-1", "property": "a calculation that gave no result", "of": {"calculation": "a search for hops in a learned potential", "settings": {"ion": "Mg", "by": "interstitial"}}, "method": {"name": "a search for hops in a learned potential, for the crystal as relaxed in r²SCAN", "program": "UPET 0.3.1, and the DFT code"}, "notes": ["The remaining notes are on the crystal's structure and ground state.", "Without a U, r²SCAN can turn an insulating oxide or halide with moments into a metal.", "r²SCAN can give a metal moments that are too large, or that the real one lacks, and can choose the wrong order."], "caution": "The crystal's structure or ground state is in some doubt; see the notes after the results.", "structure": {"cell": {"a": 5.251, "b": 5.691, "c": 7.605, "alpha": 89.88, "beta": 90.47, "gamma": 90.66}, "sites": [["Y", "2i", 0.0276, 0.4202, 0.7599], ["Y", "2i", 0.4787, 0.9255, 0.7589], ["Mg", "1a", 0, 0, 0], ["Rh", "1b", 0, 0, 0.5], ["Rh", "1e", 0.5, 0.5, 0], ["Rh", "1h", 0.5, 0.5, 0.5], ["O", "2i", 0.1202, 0.9537, 0.2523], ["O", "2i", 0.1854, 0.6914, 0.9473], ["O", "2i", 0.1871, 0.6953, 0.5679], ["O", "2i", 0.3156, 0.1942, 0.5639], ["O", "2i", 0.3182, 0.1922, 0.9441], ["O", "2i", 0.3741, 0.4518, 0.2494]], "relaxed_in": "r²SCAN", "starting_structure": "a guess, made by putting other elements into another crystal's structure, and relaxing or resizing it with learned potentials"}, "ground_state": {"method": "r²SCAN", "program": "dft", "energy_above_hull_meV_per_atom": 10, "magnetic_order": "ferromagnetic", "kind_of_order_is_decided_in_this_method": false}, "notes_on_the_results": {"notes": ["No barrier is given for interstitial Mg, since the search in the learned potential failed to reach the saddle of a hop that may decide the barrier. So DFT had no sound path to calculate. The search ran in the learned potential PET-OMat, in a supercell of 80 atoms that repeats every 10.5 Å, with the crystal's lattice held. The interstitial and its saddles were then relaxed again in a cell of 320 atoms (15.4 Å), whose energies are given. The interstitial can rest in several forms. Form A is at (0.09, 0.23, 0.21), with 4 O at 1.84 to 2.10 Å, 1 more O at 2.22 Å, 2 Y at 2.54 to 2.77 Å, 2 Rh at 2.64 to 3.05 Å and 1 Mg at 2.49 Å. Form B, which is 0.23 eV higher, is at (0.41, 0.74, 0.24), with 4 O at 1.86 to 1.99 Å, 1 more O at 2.47 Å, 2 Rh at 2.44 to 2.55 Å and 2 Y at 2.50 to 2.78 Å. Energies are counted from the interstitial's lowest form. The interstitial's lowest hops are one from form A to form A, in which 2 atoms move together, by 2.14 and 2.14 Å, with its saddle at 0.45 eV; one from form B to form B, of 5.06 Å, at 1.27 eV; one from form A to form A, of 4.53 Å, at 1.43 eV; one from form A to form A, of 5.41 Å, at 1.47 eV; one from form B to form B, of 4.76 Å, at 1.50 eV. Of 36 candidate hops, 23 were followed to a saddle, and 6 of those proved to be several hops in a row. The search dropped 1 of the 36 beforehand, for lying over about 5 eV halfway or for sliding to another resting place. As the potential relaxes them, without DFT, the hops that it followed to a saddle cross the crystal along b at 1.43 eV, which is at best an upper limit. That figure doesn't count as a value. Halfway along, and roughly relaxed by the potential in the smaller cell, 3 hops whose saddles weren't reached lie at 0.57 eV, 0.63 eV and 0.96 eV. The search broke down there, so that is no result. Their bands had their highest images at 2.28 eV, 3.67 eV and 2.36 eV when given up, which is no result either. Every barrier, place, length and energy here, but the perfect crystal's, comes from structures that the learned potential relaxed and DFT didn't. Fixed settings of the search for hops, unless a run says otherwise: BFGS relaxes the defect's forms to 0.015 eV/Å or for 150 steps, whichever comes first. Each hop is first relaxed halfway along, in up to 5 of the roomiest ways past the atoms in between. Only hops that may bear on a barrier, and a few more, get a band, by one of those ways. Another way gets one only if its middle lies below that band's top, so a lower way can be missed. A band starts with 5 to 9 images between its ends, and has springs of 1 eV/Å² and the improved tangent. FIRE moves it to 0.3 eV/Å or for 25 steps, and then, with its top image climbing and looser limits for the others, to 0.04 eV/Å or for 80 steps. A band that passes a resting place is split there. A top image that hasn't settled is then moved on its own, by BFGS. A hop is given up if its ends relax to other places, if over 0.12 eV/Å is left on its top image, or if an atom jumps over 2.2 Å between images. In a larger cell BFGS relaxes each form and saddle to 0.01 eV/Å or for 110 steps, with a saddle kept from moving along its unstable mode, or along its band if none is found. It counts as lost there if its fastest atom's distance to one of its 4 nearest neighbours changes by over 0.3 Å. Any band still running 120 minutes into the search is stopped, and so is any relaxation at 180 minutes. Fixed settings of the denser bands in PET-OMat: up to 12 hops that still have no saddle, and may decide the easiest path or the barrier that was asked for, get such bands from two starts, and keep the lower. Those have 7 to 35 images between their ends, whatever number the run has set, and springs of 5 eV/Å². FIRE moves them whole for up to 250 steps, and only then do their top images climb, by BFGS. They are given up 220 minutes into the search, and in this potential the search's other two limits on time are 180 minutes longer than usual. Within one search, any second potential only recalculates the energies, with no atom moved, and its figures aren't given here.", "The remaining notes are on the crystal's structure and ground state.", "The magnetic order is undecided, since the lowest states are too close to rank with confidence.", "The ground state's Fermi level lies about 0.2 eV below a gap of about 0.9 eV, with 1 hole between them for every 20 atoms."]}, "run_times": {"this_calculation": ["The learned potential PET-OMat, relaxations and nudged elastic bands for an interstitial's hops, then single points of the smaller cell in MACE-MPA-0 (81 atoms, at least 23 paths, minima and saddles relaxed again with 321 atoms): 4.5 h on 16 vCPUs (AMD EPYC)."]}}